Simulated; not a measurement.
{"material": "P6₃/mmc Zr(0001) on Pnma GeS(100)", "family": "metals on semiconductors and insulators", "design": {"substrate": "GeS", "film": "Zr", "fit": 1}, "method": "One abrupt interface between two stoichiometric slabs in vacuum, at 0 K, with the film strained to the substrate. Indices are on the axes of each space group's standard setting. Each crystal was relaxed beforehand in r²SCAN+rVV10 in VASP. The learned potential PET-MAD ranked its faces and endings, and with D3 chose the arrangement, and but for magnetic metals and some other magnets set the film's thinning and inner displacements and each slab's far face, which DFT holds as they are. r²SCAN+rVV10 in our DFT code (PAW, 480 eV, dipole correction) relaxed up to 6 Å on each side of the interface, and the same atoms of each slab alone, for up to three pairs of endings. The values are those of the pair with the highest work of separation less the cost of its two cuts, which is the potential's less what the bare slabs gain in DFT. Band edges are those of the unstrained bulk crystals in HSE06, plus any spin–orbit shift from r²SCAN in VASP, lined up by the atoms' potentials in each slab's middle, and followed to the interface along any field there.", "check_against_measurements": {"summary": "The barriers were compared with published measurements on 249 pairs, whatever face was measured and with a pair's two barriers related by its measured gap, and were 0.45 eV off for electrons and 0.53 for holes (root mean square), with the largest misses on wide gaps. Their differences between two substrates under one metal beat predicting none, though for electrons only narrowly without the gaps of over 5 eV, but those between two metals on one substrate didn't: they were 0.44 eV off against 0.38, though 70% of those measured at 0.2 eV or more had the right sign. The works were compared with those of 62 pairs, mostly from liquid drops on ceramics or glass and then raised by 28% (the median by which the solid metals' calculated surface energies exceed their liquids' measured surface tensions), and were 0.76 J/m² too high on average, most of all on nitrides, SiC and diamond, and their differences were worse than predicting none (1.04 against 0.54 J/m²). The dipole is unchecked. Where two metals' barriers were calculated to differ by 0.65 eV or more, the measured difference was typically a third of that, so a ranking of metals is the calculation's, and may not hold in real contacts. The 25 electron barriers that were calculated at 0.6 eV or less, with 1.5 eV or more for holes, were 0.5 eV too low on average. About a fifth of the library was added after this comparison: most of its magnets, ordered alloys and semimetals, every crystal of over 24 atoms, and those with Pr, Nd or a noble gas. Eleven electron barriers with those metals, seven of them Cr's, were then 0.77 eV off, or 0.43 without Cr on BN, which was 2.2 eV too low. Three more were stopped unfinished.", "properties": {"electron barrier": {"bar": "missed, with an error in a change of substrate of 0.63 eV, against a bar of 0.40 and 1.31 for predicting no change", "least_change_taken_as_resolved": "0.65 eV"}, "hole barrier": {"bar": "missed, with an error in a change of substrate of 0.80 eV, against a bar of 0.40 and 1.71 for predicting no change", "least_change_taken_as_resolved": "0.8 eV"}}, "failed": {"a barrier's change between two metals on one substrate": "an error of 0.44 eV, against a bar of 0.40 and 0.38 for predicting no change", "work of separation": "an error in a change of 1.04 J/m², against a bar of 0.45 and 0.54 for predicting no change"}}, "known_limit": "Against measurements of liquid metals on crystals with a gap, this method's works of separation did worse than predicting no change. They are those of ideal, clean faces, and can be many times the measured ones, above all on diamond, SiC and nitrides.", "warnings": ["Nothing tests how far the two crystals would react in time, or whether this interface could be grown. Other faces, endings or oxygen contents can give very different values."], "caution": "Some of these results are doubtful; see the notes after them.", "substrate": {"formula": "GeS", "space_group": "Pnma", "lattice_lengths_A": [10.519, 3.602, 4.409], "face": "(100)", "cells_in_the_ending": 1, "outer_planes_before_relaxing": "GeS, GeS at 2.5 Å", "on_the_relaxed_bare_face": "each element's outermost atom lies at a depth of 0.0 Å for Ge and 0.3 Å for S", "hse06_gap_eV": 1.69, "r2scan_rvv10_gap_without_spin_orbit_coupling_eV": 1.3, "spin_orbit_coupling_included": true, "bare_ionisation_energy_eV": 5.16, "bare_electron_affinity_eV": 3.47}, "film": {"formula": "Zr", "space_group": "P6_3/mmc", "lattice_lengths_A": [3.236, 3.236, 5.14], "face": "(0001)", "cells_in_the_ending": 1, "outer_planes_before_relaxing": "Zr, Zr at 2.6 Å", "note": "The lattice lengths are the unstrained crystal's, and the bare levels the strained film's.", "bare_work_function_eV": 4.39}, "fit": "7 cells of Zr(0001) on 4 of GeS(100), with [41-50] along [021], in 63.5 Å² and 115 atoms; the film is strained by +3.0% and −2.9% in the plane and −0.3% along its normal", "values": {"electron_barrier_eV": 1.24, "hole_barrier_eV": 0.45, "work_of_separation_J_per_m2": 2.91, "shortest_distance_across_A": 2.51, "interface_dipole_eV": -0.31}, "standard_errors": {}, "definitions": {"electron_barrier_eV": "The substrate's conduction edge less the Fermi level.", "hole_barrier_eV": "The Fermi level less the substrate's valence edge.", "work_of_separation_J_per_m2": "The energy to part the interface into two relaxed slabs, with the film still strained.", "shortest_distance_across_A": "The shortest distance between an atom of the substrate and one of the film.", "interface_dipole_eV": "How far joining raises the film's levels against the substrate's, from where a common vacuum level puts them."}, "search": ["the learned potential PET-MAD, with D3's dispersion, relaxed 32 placings, and has a work of separation of 3.02 J/m² for this one", "GeS ends, before relaxing and in one cell of its face, in GeS, GeS at 2.5 Å", "Zr ends, before relaxing and in one cell of its face, in Zr, Zr at 2.6 Å"], "other_endings": [], "bonding": "shortest distance across 2.51 Å (Zr–S, the film's atom first); contacts within 1.17 times their covalent radii and 0.7 Å of both atoms' shortest: Zr–S 15.7 per nm² at 2.51–2.66 Å, Zr–Ge 15.7 per nm² at 2.71–3.17 Å", "structure": {"cell_A": [[7.204, 4.409, 0.0], [-7.204, 4.409, 0.0], [0.0, 0.0, 50.4]], "symbols": "Ge S S Ge Ge S S Ge Ge S S Ge Ge S S Ge Ge S S Ge Ge S S Ge Ge S S Ge Ge S S Ge Ge S S Ge Ge S S Ge Ge S S Ge Ge S S Ge Ge S S Ge Ge S S Ge Ge S S Ge Ge S S Ge Ge S S Ge Ge S S Ge Ge S S Ge Ge S S Ge Zr Zr Zr Zr Zr Zr Zr Zr Zr Zr Zr Zr Zr Zr Zr Zr Zr Zr Zr Zr Zr Zr Zr Zr Zr Zr Zr Zr Zr Zr Zr Zr Zr Zr Zr", "substrate_atoms": 80, "positions_from_the_learned_potential_A": [[-0.9, 7.06, 6.86], [4.5, 4.25, 7.17], [-0.9, 6.47, 9.21], [-2.7, 4.87, 9.51], [-0.9, 8.24, 12.23], [-2.7, 6.64, 12.52], [-0.9, 4.44, 14.59], [-2.7, 6.03, 14.89], [-0.9, 7.19, 17.49], [4.5, 4.38, 17.78], [-0.9, 6.58, 19.85], [-2.7, 4.99, 20.15], [-0.9, 8.24, 22.75], [-2.7, 6.64, 23.04], [-0.9, 4.44, 25.11], [-2.7, 6.03, 25.41], [-0.87, 7.61, 27.8], [4.56, 4.72, 28.23], [-0.89, 7.23, 30.55], [-3.34, 5.74, 30.56], [2.7, 2.65, 6.86], [0.9, 4.25, 7.17], [2.7, 2.06, 9.21], [-6.3, 4.87, 9.51], [2.7, 3.83, 12.23], [0.9, 2.24, 12.52], [-4.5, 4.44, 14.59], [0.9, 1.63, 14.89], [2.7, 2.78, 17.49], [0.9, 4.38, 17.78], [2.7, 2.17, 19.85], [0.9, 0.58, 20.15], [2.7, 3.83, 22.75], [0.9, 2.24, 23.04], [-4.5, 4.44, 25.11], [0.9, 1.63, 25.41], [3.1, 3.39, 29.3], [1.15, 4.08, 28.49], [3.16, 4.06, 31.66], [-5.63, 4.98, 31.45], [2.7, 7.06, 6.86], [-6.3, 4.25, 7.17], [2.7, 6.47, 9.21], [0.9, 4.87, 9.51], [-4.5, 3.83, 12.23], [0.9, 6.64, 12.52], [2.7, 4.44, 14.59], [0.9, 6.03, 14.89], [-4.5, 2.78, 17.49], [-6.3, 4.38, 17.78], [2.7, 6.58, 19.85], [0.9, 4.99, 20.15], [-4.5, 3.83, 22.75], [0.9, 6.64, 23.04], [2.7, 4.44, 25.11], [0.9, 6.03, 25.41], [2.44, 7.31, 28.44], [-6.31, 4.66, 28.12], [-3.24, 2.8, 31.89], [1.57, 6.9, 31.01], [-0.9, 2.65, 6.86], [-2.7, 4.25, 7.17], [-0.9, 2.06, 9.21], [4.51, 4.87, 9.51], [-0.9, 3.83, 12.23], [-2.7, 2.24, 12.52], [6.3, 4.44, 14.59], [4.5, 6.03, 14.89], [-0.9, 2.78, 17.49], [-2.7, 4.38, 17.78], [-0.9, 2.17, 19.85], [4.5, 4.99, 20.15], [-0.9, 3.83, 22.75], [-2.7, 2.24, 23.04], [6.3, 4.44, 25.11], [4.5, 6.03, 25.41], [-0.69, 2.81, 29.38], [-2.78, 4.33, 28.85], [-0.22, 3.66, 31.7], [-0.93, 0.68, 31.11], [-4.91, 3.51, 43.54], [-3.59, 4.85, 41.12], [-4.91, 3.5, 38.52], [-3.62, 4.94, 36.01], [-4.95, 3.43, 33.66], [-0.8, 7.29, 43.54], [-6.67, 4.22, 41.12], [-0.79, 7.28, 38.52], [-6.77, 4.29, 35.97], [-0.68, 7.32, 33.13], [0.23, 1.62, 43.54], [1.56, 2.96, 41.12], [0.24, 1.61, 38.52], [1.59, 3.05, 35.9], [0.19, 1.72, 33.49], [3.32, 2.25, 43.54], [4.65, 3.59, 41.12], [3.32, 2.24, 38.52], [4.67, 3.51, 35.87], [3.23, 2.12, 33.29], [4.35, 5.4, 43.54], [-1.53, 2.33, 41.12], [4.35, 5.39, 38.52], [-1.56, 2.44, 35.99], [4.48, 5.33, 33.44], [-1.82, 4.14, 43.54], [-0.5, 5.48, 41.12], [-1.82, 4.13, 38.52], [-0.42, 5.57, 35.86], [-1.91, 4.22, 33.45], [1.26, 4.77, 43.54], [2.59, 6.11, 41.12], [1.27, 4.76, 38.52], [2.62, 6.08, 36.01], [1.35, 4.81, 33.26]], "relaxed_positions_A": [[-0.9, 7.06, 6.86], [4.5, 4.25, 7.17], [-0.9, 6.47, 9.21], [-2.7, 4.87, 9.51], [-0.9, 8.24, 12.23], [-2.7, 6.64, 12.52], [-0.9, 4.44, 14.59], [-2.7, 6.03, 14.89], [-0.9, 7.19, 17.49], [4.5, 4.38, 17.78], [-0.9, 6.58, 19.85], [-2.7, 4.99, 20.15], [-0.9, 8.24, 22.75], [-2.7, 6.64, 23.04], [-0.9, 4.44, 25.11], [-2.7, 6.03, 25.41], [-0.87, 7.7, 27.58], [4.53, 4.75, 28.22], [-0.88, 7.22, 30.57], [-3.34, 5.66, 30.54], [2.7, 2.65, 6.86], [0.9, 4.25, 7.17], [2.7, 2.06, 9.21], [-6.3, 4.87, 9.51], [2.7, 3.83, 12.23], [0.9, 2.24, 12.52], [-4.5, 4.44, 14.59], [0.9, 1.63, 14.89], [2.7, 2.78, 17.49], [0.9, 4.38, 17.78], [2.7, 2.17, 19.85], [0.9, 0.58, 20.15], [2.7, 3.83, 22.75], [0.9, 2.24, 23.04], [-4.5, 4.44, 25.11], [0.9, 1.63, 25.41], [3.1, 3.36, 29.25], [1.14, 4.11, 28.45], [3.2, 4.06, 31.65], [-5.62, 4.99, 31.41], [2.7, 7.06, 6.86], [-6.3, 4.25, 7.17], [2.7, 6.47, 9.21], [0.9, 4.87, 9.51], [-4.5, 3.83, 12.23], [0.9, 6.64, 12.52], [2.7, 4.44, 14.59], [0.9, 6.03, 14.89], [-4.5, 2.78, 17.49], [-6.3, 4.38, 17.78], [2.7, 6.58, 19.85], [0.9, 4.99, 20.15], [-4.5, 3.83, 22.75], [0.9, 6.64, 23.04], [2.7, 4.44, 25.11], [0.9, 6.03, 25.41], [2.43, 7.32, 28.37], [-6.31, 4.7, 28.09], [-3.2, 2.81, 31.85], [1.56, 6.93, 30.93], [-0.9, 2.65, 6.86], [-2.7, 4.25, 7.17], [-0.9, 2.06, 9.21], [4.51, 4.87, 9.51], [-0.9, 3.83, 12.23], [-2.7, 2.24, 12.52], [6.3, 4.44, 14.59], [4.5, 6.03, 14.89], [-0.9, 2.78, 17.49], [-2.7, 4.38, 17.78], [-0.9, 2.17, 19.85], [4.5, 4.99, 20.15], [-0.9, 3.83, 22.75], [-2.7, 2.24, 23.04], [6.3, 4.44, 25.11], [4.5, 6.03, 25.41], [-0.68, 2.82, 29.32], [-2.77, 4.33, 28.77], [-0.15, 3.65, 31.64], [-0.92, 0.67, 31.04], [-4.9, 3.53, 43.48], [-3.57, 4.87, 41.06], [-4.9, 3.52, 38.46], [-3.59, 4.94, 35.96], [-4.91, 3.44, 33.63], [-0.78, 7.31, 43.48], [-6.66, 4.24, 41.06], [-0.78, 7.3, 38.46], [-6.76, 4.31, 35.92], [-0.66, 7.33, 33.16], [0.25, 1.64, 43.48], [1.57, 2.98, 41.06], [0.25, 1.63, 38.46], [1.6, 3.04, 35.85], [0.2, 1.73, 33.44], [3.33, 2.27, 43.48], [4.66, 3.61, 41.06], [3.34, 2.26, 38.46], [4.7, 3.49, 35.84], [3.28, 2.16, 33.32], [4.36, 5.42, 43.48], [-1.51, 2.35, 41.06], [4.37, 5.41, 38.46], [-1.55, 2.45, 35.95], [4.48, 5.37, 33.48], [-1.81, 4.16, 43.48], [-0.48, 5.5, 41.06], [-1.81, 4.15, 38.46], [-0.4, 5.55, 35.82], [-1.86, 4.25, 33.4], [1.28, 4.79, 43.48], [2.6, 6.13, 41.06], [1.28, 4.78, 38.46], [2.62, 6.04, 35.96], [1.37, 4.84, 33.27]], "largest_force_eV_per_A": 0.058}, "notes_on_the_results": {"warnings": ["The joined cell has rearranged, moving an atom of S in GeS by 2.3 Å, and another search could end elsewhere.", "The crystals have begun to react or mix, and the values include that. These atoms have lost at least half of their shortest bonds to their own crystal, and are bonded to the other: 1 Ge of GeS (from S to Zr)."]}, "run_times": ["structure search with the learned potential PET-MAD and D3 (115 atoms): 244 s on 16 vCPUs (AMD EPYC).", "r²SCAN+rVV10 potentials and edges of a bulk crystal in our DFT code (8 atoms): 6 s on 16 vCPUs (Intel Xeon).", "HSE06 band edges of a bulk crystal in our DFT code (8 atoms): 6 s on 16 vCPUs (AMD EPYC).", "r²SCAN+rVV10 relaxation of a slab in our DFT code, 3 runs (35 to 115 atoms): 62 to 224 s each on 16 vCPUs (AMD EPYC, Intel Xeon).", "r²SCAN+rVV10 single point of a slab in our DFT code, 3 runs (35 to 115 atoms): 36 to 383 s each on 16 vCPUs (AMD EPYC, Intel Xeon)."]}